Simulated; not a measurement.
{"series": "In clusters on Mo(110)", "what_changes": "the number of atoms", "about": "These values are gathered from the members' own records, and the series may have further members that aren't given here. A pair of members is compared in the methods that have both. The methods disagree on it if two put it in opposite orders, each by more than any stated margin, and it's otherwise too close to tell if one is within that margin. Signs are counted likewise. A percentage is null where the mean size is within the margin. Agreement between methods doesn't show that they're right.", "quantities": [{"quantity": "binding of the last atom, against a lone adatom, in eV", "methods_and_checks": ["Slab DFT in our DFT code, on the lowest flat and heaped clusters that a search with learned potentials and DFT found. Each semilocal method relaxed those, and any hybrid's or VASP's values are single points. A positive binding is a gain. One that breaks or much stretches a bond of the slab counts as reacted, and is used only where no other was found, or where most clusters react. A cluster is heaped if an atom sits on top of others, or stands over 1.2 Å above one and clearly further from the slab, so an upright one counts. Any other is called flat, and can be tilted, puckered or even three-dimensional. Either may be a saddle. This method missed our own marks against measurements. In r²SCAN+rVV10, dimers' binding on metals had a median error of 47% (0.09 eV; always guessing the measured median gives 34%), too strong in 6 of 14, with the right sign in 10 of 11 changes over 0.1 eV. Lone atoms' binding, nearly all on metals, had a median error of 26% (0.53 eV; always guessing the measured median gives 15%), too strong in 21 of 26, with the right sign in 48 of 62 changes over 0.1 eV. Whether the flat cluster of six is the lower gave the observed wetting in 50 of 59 pairs, and wrongly said 'wets' in 9 and 'does not wet' in 0, while guessing that metals alone are wetted gets 50. No nitride, silica or passivated face was among these. The search can miss a form's lowest cluster, and the slab, its mesh or a sheet's cell can be too small. A search of twice the effort from another seed, on 25 random pairs whose surface mostly stays intact, ended over 0.1 eV lower for 8 of 129 structures and as much higher for 1 (by at most 1.2 eV, or 11% of that one's binding against free atoms). It found 6 forms that the first hadn't, and missed 3. With a denser mesh (and a metal one layer thicker) or a wider sheet, the binding per atom of 12 clusters of four against free atoms moved by at most 0.09 eV (2%). Heaped less flat moved by at most 0.11 eV (10% of its mean size), but for one case whose new search missed the lowest heap, by 2.0 eV."], "members": [{"member": "2 atoms", "r²SCAN+rVV10": 0.26, "RPBE": 0.15, "PBEsol": 0.25}, {"member": "3 atoms", "r²SCAN+rVV10": 0.26, "RPBE": 0.14, "PBEsol": 0.25}, {"member": "4 atoms", "note": "Its own record lists doubts.", "r²SCAN+rVV10": 0.37, "RPBE": 0.22, "PBEsol": 0.36}, {"member": "5 atoms", "note": "Its own record lists doubts.", "r²SCAN+rVV10": 0.27, "RPBE": 0.14, "PBEsol": 0.26}, {"member": "6 atoms", "note": "Its own record lists doubts.", "r²SCAN+rVV10": 0.31, "RPBE": 0.18, "PBEsol": 0.29}], "agreement": {"margin": 0.05, "all methods": {"on_each_member's_sign": {"agree": 5, "disagree": 0}, "on_each_pair's_order": {"agree": 3, "disagree": 0, "too_close_to_tell": 7}}, "RPBE against r²SCAN+rVV10": {"on_each_member's_sign": {"agree": 5, "disagree": 0}, "on_each_pair's_order": {"agree": 3, "disagree": 0, "too_close_to_tell": 7}, "mean_difference": -0.128, "mean_absolute_difference_as_percent_of_the_mean_size": 43.5, "mean_absolute_difference_in_changes_between_members_as_percent_of_their_mean_size": 33.3}, "PBEsol against r²SCAN+rVV10": {"on_each_member's_sign": {"agree": 5, "disagree": 0}, "on_each_pair's_order": {"agree": 4, "disagree": 0, "too_close_to_tell": 6}, "mean_difference": -0.012, "mean_absolute_difference_as_percent_of_the_mean_size": 4.1, "mean_absolute_difference_in_changes_between_members_as_percent_of_their_mean_size": 7.4}}}, {"quantity": "heaped less flat, for the whole cluster (positive if flat is lower), in eV", "methods_and_checks": ["Slab DFT in our DFT code, on the lowest flat and heaped clusters that a search with learned potentials and DFT found. Each semilocal method relaxed those, and any hybrid's or VASP's values are single points. A positive binding is a gain. One that breaks or much stretches a bond of the slab counts as reacted, and is used only where no other was found, or where most clusters react. A cluster is heaped if an atom sits on top of others, or stands over 1.2 Å above one and clearly further from the slab, so an upright one counts. Any other is called flat, and can be tilted, puckered or even three-dimensional. Either may be a saddle. This method missed our own marks against measurements. In r²SCAN+rVV10, dimers' binding on metals had a median error of 47% (0.09 eV; always guessing the measured median gives 34%), too strong in 6 of 14, with the right sign in 10 of 11 changes over 0.1 eV. Lone atoms' binding, nearly all on metals, had a median error of 26% (0.53 eV; always guessing the measured median gives 15%), too strong in 21 of 26, with the right sign in 48 of 62 changes over 0.1 eV. Whether the flat cluster of six is the lower gave the observed wetting in 50 of 59 pairs, and wrongly said 'wets' in 9 and 'does not wet' in 0, while guessing that metals alone are wetted gets 50. No nitride, silica or passivated face was among these. The search can miss a form's lowest cluster, and the slab, its mesh or a sheet's cell can be too small. A search of twice the effort from another seed, on 25 random pairs whose surface mostly stays intact, ended over 0.1 eV lower for 8 of 129 structures and as much higher for 1 (by at most 1.2 eV, or 11% of that one's binding against free atoms). It found 6 forms that the first hadn't, and missed 3. With a denser mesh (and a metal one layer thicker) or a wider sheet, the binding per atom of 12 clusters of four against free atoms moved by at most 0.09 eV (2%). Heaped less flat moved by at most 0.11 eV (10% of its mean size), but for one case whose new search missed the lowest heap, by 2.0 eV."], "members": [{"member": "3 atoms", "r²SCAN+rVV10": 1.41, "RPBE": 1.02, "PBEsol": 1.4}, {"member": "4 atoms", "note": "Its own record lists doubts.", "r²SCAN+rVV10": 1.21, "RPBE": 0.85, "PBEsol": 1.16}, {"member": "5 atoms", "note": "Its own record lists doubts.", "r²SCAN+rVV10": 0.96, "RPBE": 0.69, "PBEsol": 0.92}, {"member": "6 atoms", "note": "Its own record lists doubts.", "r²SCAN+rVV10": 1.08, "RPBE": 0.79, "PBEsol": 1.05}], "agreement": {"margin": 0.05, "all methods": {"on_each_member's_sign": {"agree": 4, "disagree": 0}, "on_each_pair's_order": {"agree": 6, "disagree": 0}}, "RPBE against r²SCAN+rVV10": {"on_each_member's_sign": {"agree": 4, "disagree": 0}, "on_each_pair's_order": {"agree": 6, "disagree": 0}, "mean_difference": -0.328, "mean_absolute_difference_as_percent_of_the_mean_size": 28.1, "mean_absolute_difference_in_changes_between_members_as_percent_of_their_mean_size": 29.1}, "PBEsol against r²SCAN+rVV10": {"on_each_member's_sign": {"agree": 4, "disagree": 0}, "on_each_pair's_order": {"agree": 6, "disagree": 0}, "mean_difference": -0.0325, "mean_absolute_difference_as_percent_of_the_mean_size": 2.8, "mean_absolute_difference_in_changes_between_members_as_percent_of_their_mean_size": 8.8}}}]}